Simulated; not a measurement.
{"material": "P6₃mc AlN(10-10) on I4/mmm SrO₂(001)", "family": "junctions of semiconductors and insulators", "design": {"substrate": "SrO2", "film": "AlN", "fit": 1}, "method": "One abrupt interface between two stoichiometric slabs in vacuum, at 0 K, with the film strained to the substrate. Indices are on the axes of each space group's standard setting. Each crystal was relaxed beforehand in r²SCAN+rVV10 in VASP. The learned potential PET-MAD ranked its faces and endings, and with D3 chose the arrangement, and but for magnetic metals and some other magnets set the film's thinning and inner displacements and each slab's far face, which DFT holds as they are. r²SCAN+rVV10 in our DFT code (PAW, 480 eV, dipole correction) relaxed up to 6 Å on each side of the interface, and the same atoms of each slab alone, for up to three pairs of endings. The values are those of the pair with the highest work of separation less the cost of its two cuts, which is the potential's less what the bare slabs gain in DFT. Band edges are those of the unstrained bulk crystals in HSE06, plus any spin–orbit shift from r²SCAN in VASP, lined up by the atoms' potentials in each slab's middle, and followed to the interface along any field there.", "check_against_measurements": {"summary": "The valence offsets were compared with published measurements on 103 pairs, whatever face was measured, and the conduction offsets on 40, many of them derived from measured gaps. They were 0.91 and 0.93 eV off (root mean square). Half of the valence offsets were within 0.38 eV, but 19 missed by over 1 eV, and the worst by 3.9 eV. Sorted afterwards, those with a face that is said to be made neutral by a partly filled plane, or with a warning of a field, did no better than predicting no change, and those with a gap of over 6 eV were about 1.2 eV off. The work and the dipole are unchecked. About a fifth of the library was added after this comparison: most of its magnets, ordered alloys and semimetals, every crystal of over 24 atoms, and those with Pr, Nd or a noble gas.", "properties": {"valence offset": {"bar": "missed, with a mean error in a change of 0.92 eV, against a bar of 0.35 and 1.76 for predicting no change", "least_change_taken_as_resolved": "0.95 eV"}, "conduction offset": {"bar": "missed, with a mean error in a change of 0.70 eV, against a bar of 0.35 and 1.42 for predicting no change", "least_change_taken_as_resolved": "0.95 eV"}}}, "known_limit": "Our DFT code often warns that a k-mesh, which is shifted off Γ, lacks the crystal's symmetry. For 107 bulk crystals with that warning, the HSE06 gaps were within 0.1 eV of VASP's. Its effect on the slabs is untested.", "warnings": ["Nothing tests how far the two crystals would react in time, or whether this interface could be grown. Other faces, endings or oxygen contents can give very different values."], "caution": "Some of these results are doubtful; see the notes after them.", "substrate": {"formula": "SrO2", "space_group": "I4/mmm", "lattice_lengths_A": [3.532, 3.532, 6.64], "face": "(001)", "cells_in_the_ending": 1, "outer_planes_before_relaxing": "O, Sr at 0.7 Å, O at 1.5 Å", "on_the_relaxed_bare_face": "each element's outermost atom lies at a depth of 0.0 Å for O and 0.8 Å for Sr", "hse06_gap_eV": 4.7, "r2scan_rvv10_gap_without_spin_orbit_coupling_eV": 3.46, "spin_orbit_coupling_included": true, "bare_ionisation_energy_eV": 5.97, "bare_electron_affinity_eV": 1.27}, "film": {"formula": "AlN", "space_group": "P6_3mc", "lattice_lengths_A": [3.102, 3.102, 4.972], "face": "(10-10)", "cells_in_the_ending": 1, "outer_planes_before_relaxing": "AlN, AlN at 0.9 Å, AlN at 2.7 Å", "on_the_relaxed_bare_face": "each element's outermost atom lies at a depth of 0.0 Å for N and 0.2 Å for Al", "note": "The lattice lengths are the unstrained crystal's, and the bare levels the strained film's.", "hse06_gap_eV": 5.64, "r2scan_rvv10_gap_without_spin_orbit_coupling_eV": 4.88, "spin_orbit_coupling_included": false, "bare_ionisation_energy_eV": 6.84, "bare_electron_affinity_eV": 1.2}, "fit": "5 cells of AlN(10-10) on 6 of SrO₂(001), with [0001] along [110], in 74.8 Å² and 248 atoms; the film is strained by +0.5% and −3.4% in the plane and +1.0% along its normal", "values": {"valence_offset_eV": 1.01, "conduction_offset_eV": 1.95, "work_of_separation_J_per_m2": 1.2, "shortest_distance_across_A": 1.93, "interface_dipole_eV": 1.89, "alignment": "staggered (type II), with the lower conduction edge in SrO₂ and the higher valence edge in AlN"}, "standard_errors": {}, "definitions": {"valence_offset_eV": "The film's valence edge less the substrate's.", "conduction_offset_eV": "The film's conduction edge less the substrate's.", "work_of_separation_J_per_m2": "The energy to part the interface into two relaxed slabs, with the film still strained.", "shortest_distance_across_A": "The shortest distance between an atom of the substrate and one of the film.", "interface_dipole_eV": "How far joining raises the film's levels against the substrate's, from where a common vacuum level puts them."}, "search": ["the learned potential PET-MAD, with D3's dispersion, relaxed 32 placings, and has a work of separation of 1.24 J/m² for this one", "SrO₂ ends, before relaxing and in one cell of its face, in O, Sr at 0.7 Å, O at 1.5 Å", "AlN ends, before relaxing and in one cell of its face, in AlN, AlN at 0.9 Å, AlN at 2.7 Å"], "other_endings": [], "bonding": "shortest distance across 1.93 Å (Al–O, the film's atom first); contacts within 1.17 times their covalent radii and 0.7 Å of both atoms' shortest: Al–O 5.3 per nm² at 1.93–2.11 Å, N–Sr 5.3 per nm² at 2.50–2.74 Å, Al–Sr 1.3 per nm² at 3.17 Å", "structure": {"cell_A": [[3.532, 3.532, 0.0], [-10.595, 10.595, 0.0], [0.0, 0.0, 51.2]], "symbols": "O Sr O O Sr O O Sr O O Sr O O Sr O O Sr O O Sr O O Sr O O Sr O O Sr O O Sr O O Sr O O Sr O O Sr O O Sr O O Sr O O Sr O O Sr O O Sr O O Sr O O Sr O O Sr O O Sr O O Sr O O Sr O O Sr O O Sr O O Sr O O Sr O O Sr O O Sr O O Sr O O Sr O O Sr O O Sr O O Sr O Al N Al N Al N Al N Al N Al N Al N Al N Al N Al N Al N Al N Al N Al N Al N Al N Al N Al N Al N Al N Al N Al N Al N Al N Al N Al N Al N Al N Al N Al N Al N Al N Al N Al N Al N Al N Al N Al N Al N Al N Al N Al N Al N Al N Al N Al N Al N Al N Al N Al N Al N Al N Al N Al N Al N Al N Al N Al N Al N Al N Al N Al N Al N Al N Al N Al N Al N Al N Al N Al N", "substrate_atoms": 108, "positions_from_the_learned_potential_A": [[-3.54, 10.59, 6.59], [-5.3, 8.82, 7.39], [-3.53, 10.59, 8.1], [-5.31, 8.83, 9.94], [-3.54, 10.6, 10.69], [-5.3, 8.83, 11.43], [-7.06, 7.06, 13.25], [-5.3, 8.83, 14.0], [-7.06, 7.06, 14.75], [-5.3, 8.83, 16.57], [-7.06, 7.06, 17.32], [-5.3, 8.83, 18.07], [-7.06, 7.06, 19.89], [-5.3, 8.83, 20.48], [-7.07, 7.07, 21.41], [-5.1, 8.59, 24.41], [-3.31, 10.36, 24.98], [-5.37, 9.11, 25.8], [-7.07, 10.59, 6.59], [-5.3, 12.35, 7.39], [-7.07, 10.59, 8.1], [-5.31, 12.37, 9.94], [-7.07, 10.6, 10.69], [-5.3, 12.36, 11.43], [-7.06, 10.6, 13.25], [-5.3, 12.36, 14.0], [-7.06, 10.6, 14.75], [-5.3, 12.36, 16.57], [-7.06, 10.6, 17.32], [-5.3, 12.36, 18.07], [-7.06, 10.6, 19.89], [-8.84, 8.84, 20.72], [-7.04, 10.57, 21.4], [-9.11, 9.12, 23.2], [-6.92, 10.48, 23.91], [-8.55, 8.58, 24.49], [-0.0, 7.06, 6.59], [-1.77, 5.29, 7.39], [-0.0, 7.06, 8.1], [-1.78, 5.3, 9.94], [-0.0, 7.06, 10.69], [-1.77, 5.3, 11.43], [-3.53, 3.53, 13.25], [-1.77, 5.3, 14.0], [-3.53, 3.53, 14.75], [-1.77, 5.3, 16.57], [-3.53, 3.53, 17.32], [-1.77, 5.3, 18.07], [-3.53, 3.53, 19.89], [-1.76, 5.29, 20.45], [-3.55, 3.55, 21.41], [-1.61, 5.11, 24.6], [-3.27, 3.29, 25.25], [-1.54, 5.25, 26.11], [-3.54, 7.06, 6.59], [-1.77, 8.82, 7.39], [-3.53, 7.06, 8.1], [-1.78, 8.83, 9.94], [-3.54, 7.06, 10.69], [-1.77, 8.83, 11.43], [-3.53, 7.06, 13.25], [-1.77, 8.83, 14.0], [-3.53, 7.06, 14.75], [-1.77, 8.83, 16.57], [-3.53, 7.06, 17.32], [-1.77, 8.83, 18.07], [-3.53, 7.06, 19.89], [-1.78, 8.84, 20.7], [-3.5, 7.03, 21.38], [-2.0, 9.05, 23.26], [-3.36, 6.88, 23.77], [-1.52, 8.57, 24.61], [-7.07, 14.12, 6.59], [-8.83, 12.35, 7.39], [-7.07, 14.12, 8.1], [1.76, 1.77, 9.94], [3.53, 3.53, 10.69], [1.77, 1.77, 11.43], [0.0, 0.0, 13.25], [1.77, 1.77, 14.0], [0.0, 0.0, 14.75], [1.77, 1.77, 16.57], [0.0, 0.0, 17.32], [1.77, 1.77, 18.07], [0.0, 0.0, 19.89], [-8.81, 12.34, 20.48], [-0.03, 0.04, 21.41], [-8.74, 12.27, 24.42], [-10.31, 10.34, 25.07], [-8.31, 12.01, 25.84], [-0.0, 3.52, 6.59], [1.76, 5.29, 7.39], [-0.0, 3.53, 8.1], [1.76, 5.3, 9.94], [-0.0, 3.53, 10.69], [1.77, 5.3, 11.43], [-0.0, 3.53, 13.25], [-1.77, 1.77, 14.0], [-0.0, 3.53, 14.75], [-1.77, 1.77, 16.57], [-0.0, 3.53, 17.32], [-1.77, 1.77, 18.07], [-0.0, 3.53, 19.89], [-1.78, 1.78, 20.71], [0.01, 3.52, 21.38], [-2.07, 2.08, 23.29], [0.11, 3.43, 23.77], [-1.51, 1.52, 24.58], [-4.42, 10.94, 44.39], [-5.65, 9.71, 44.61], [-5.01, 8.23, 43.8], [-6.35, 6.89, 43.71], [-3.28, 9.96, 41.88], [-4.6, 8.64, 41.93], [-3.97, 7.16, 41.01], [-5.31, 5.82, 40.99], [-4.33, 11.03, 39.21], [-5.67, 9.7, 39.22], [-5.04, 8.21, 38.29], [-6.37, 6.87, 38.28], [-3.27, 9.97, 36.5], [-4.61, 8.64, 36.51], [-3.98, 7.15, 35.58], [-5.31, 5.81, 35.57], [-4.33, 11.03, 33.79], [-5.67, 9.7, 33.8], [-5.04, 8.21, 32.86], [-6.37, 6.87, 32.85], [-3.25, 9.97, 31.05], [-4.59, 8.63, 31.07], [-3.98, 7.15, 30.11], [-5.31, 5.81, 30.11], [-4.31, 11.05, 28.32], [-5.64, 9.71, 28.4], [-5.12, 8.2, 27.47], [-6.36, 6.88, 27.44], [-6.54, 13.06, 44.39], [-7.77, 11.83, 44.61], [-7.13, 10.35, 43.8], [-8.47, 9.01, 43.71], [-5.4, 12.08, 41.88], [-6.72, 10.76, 41.93], [-6.09, 9.28, 41.01], [-7.43, 7.94, 40.99], [-6.45, 13.15, 39.21], [-7.79, 11.82, 39.22], [-7.15, 10.33, 38.29], [-8.49, 8.99, 38.28], [-5.39, 12.09, 36.5], [-6.73, 10.76, 36.51], [-6.09, 9.27, 35.58], [-7.43, 7.93, 35.57], [-6.45, 13.15, 33.79], [-7.79, 11.82, 33.8], [-7.15, 10.33, 32.86], [-8.49, 8.99, 32.85], [-5.38, 12.09, 31.07], [-6.72, 10.76, 31.1], [-6.09, 9.26, 30.19], [-7.43, 7.93, 30.15], [-6.43, 13.17, 28.36], [-7.77, 11.84, 28.43], [-7.23, 10.25, 27.71], [-8.48, 9.01, 27.47], [1.94, 4.58, 44.39], [0.71, 3.36, 44.61], [1.34, 1.87, 43.8], [0.01, 0.53, 43.71], [3.08, 3.61, 41.88], [1.75, 2.28, 41.93], [-8.2, 11.39, 41.01], [-9.54, 10.05, 40.99], [2.03, 4.68, 39.21], [0.69, 3.34, 39.22], [1.32, 1.85, 38.29], [-0.02, 0.51, 38.28], [3.09, 3.62, 36.5], [1.75, 2.28, 36.51], [-8.21, 11.39, 35.58], [-9.55, 10.05, 35.57], [2.03, 4.68, 33.79], [0.69, 3.34, 33.8], [1.32, 1.85, 32.86], [-0.02, 0.51, 32.85], [3.09, 3.63, 31.06], [1.74, 2.3, 31.08], [-8.22, 11.39, 30.2], [-9.55, 10.05, 30.17], [2.04, 4.7, 28.27], [0.7, 3.35, 28.25], [1.32, 1.76, 27.49], [0.0, 0.52, 27.46], [-0.18, 6.7, 44.39], [-1.41, 5.47, 44.61], [-0.77, 3.99, 43.8], [-2.11, 2.65, 43.71], [0.96, 5.73, 41.88], [-0.37, 4.4, 41.93], [0.27, 2.92, 41.01], [-1.07, 1.58, 40.99], [-0.09, 6.8, 39.21], [-1.43, 5.46, 39.22], [-0.8, 3.97, 38.29], [-2.13, 2.63, 38.28], [0.97, 5.74, 36.5], [-0.37, 4.4, 36.51], [0.26, 2.91, 35.58], [-1.07, 1.57, 35.57], [-0.09, 6.8, 33.79], [-1.43, 5.46, 33.8], [-0.8, 3.97, 32.86], [-2.13, 2.63, 32.85], [0.98, 5.73, 31.08], [-0.35, 4.38, 31.09], [0.26, 2.9, 30.12], [-1.08, 1.57, 30.12], [-0.07, 6.82, 28.43], [-1.4, 5.49, 28.53], [-0.92, 3.98, 27.6], [-2.15, 2.68, 27.49], [-2.3, 8.82, 44.39], [-3.53, 7.59, 44.61], [-2.89, 6.11, 43.8], [-4.23, 4.77, 43.71], [-1.16, 7.84, 41.88], [-2.49, 6.52, 41.93], [-1.85, 5.04, 41.01], [-3.19, 3.7, 40.99], [-2.21, 8.92, 39.21], [-3.55, 7.58, 39.22], [-2.92, 6.09, 38.29], [-4.25, 4.75, 38.28], [-1.15, 7.86, 36.5], [-2.49, 6.52, 36.51], [-1.86, 5.03, 35.58], [-3.19, 3.69, 35.57], [-2.21, 8.92, 33.79], [-3.55, 7.58, 33.8], [-2.92, 6.09, 32.86], [-4.25, 4.75, 32.85], [-1.16, 7.87, 31.08], [-2.5, 6.54, 31.09], [-1.87, 5.02, 30.26], [-3.19, 3.7, 30.22], [-2.17, 8.92, 28.25], [-3.53, 7.58, 28.24], [-2.9, 5.96, 27.58], [-4.2, 4.72, 27.45]], "relaxed_positions_A": [[-3.54, 10.59, 6.59], [-5.3, 8.82, 7.39], [-3.53, 10.59, 8.1], [-5.31, 8.83, 9.94], [-3.54, 10.6, 10.69], [-5.3, 8.83, 11.43], [-7.06, 7.06, 13.25], [-5.3, 8.83, 14.0], [-7.06, 7.06, 14.75], [-5.3, 8.83, 16.57], [-7.06, 7.06, 17.32], [-5.3, 8.83, 18.07], [-7.06, 7.06, 19.89], [-5.29, 8.83, 20.51], [-7.07, 7.07, 21.4], [-5.1, 8.59, 24.39], [-3.34, 10.38, 24.98], [-5.38, 9.12, 25.77], [-7.07, 10.59, 6.59], [-5.3, 12.35, 7.39], [-7.07, 10.59, 8.1], [-5.31, 12.37, 9.94], [-7.07, 10.6, 10.69], [-5.3, 12.36, 11.43], [-7.06, 10.6, 13.25], [-5.3, 12.36, 14.0], [-7.06, 10.6, 14.75], [-5.3, 12.36, 16.57], [-7.06, 10.6, 17.32], [-5.3, 12.36, 18.07], [-7.06, 10.6, 19.89], [-8.84, 8.84, 20.75], [-7.02, 10.56, 21.39], [-9.14, 9.14, 23.17], [-6.94, 10.49, 23.93], [-8.57, 8.58, 24.43], [-0.0, 7.06, 6.59], [-1.77, 5.29, 7.39], [-0.0, 7.06, 8.1], [-1.78, 5.3, 9.94], [-0.0, 7.06, 10.69], [-1.77, 5.3, 11.43], [-3.53, 3.53, 13.25], [-1.77, 5.3, 14.0], [-3.53, 3.53, 14.75], [-1.77, 5.3, 16.57], [-3.53, 3.53, 17.32], [-1.77, 5.3, 18.07], [-3.53, 3.53, 19.89], [-1.76, 5.29, 20.48], [-3.55, 3.55, 21.39], [-1.63, 5.13, 24.57], [-3.29, 3.31, 25.25], [-1.55, 5.27, 26.08], [-3.54, 7.06, 6.59], [-1.77, 8.82, 7.39], [-3.53, 7.06, 8.1], [-1.78, 8.83, 9.94], [-3.54, 7.06, 10.69], [-1.77, 8.83, 11.43], [-3.53, 7.06, 13.25], [-1.77, 8.83, 14.0], [-3.53, 7.06, 14.75], [-1.77, 8.83, 16.57], [-3.53, 7.06, 17.32], [-1.77, 8.83, 18.07], [-3.53, 7.06, 19.89], [-1.78, 8.83, 20.76], [-3.49, 7.01, 21.38], [-2.02, 9.06, 23.23], [-3.37, 6.88, 23.81], [-1.54, 8.59, 24.57], [-7.07, 14.12, 6.59], [-8.83, 12.35, 7.39], [-7.07, 14.12, 8.1], [1.76, 1.77, 9.94], [3.53, 3.53, 10.69], [1.77, 1.77, 11.43], [0.0, 0.0, 13.25], [1.77, 1.77, 14.0], [0.0, 0.0, 14.75], [1.77, 1.77, 16.57], [0.0, 0.0, 17.32], [1.77, 1.77, 18.07], [0.0, 0.0, 19.89], [-8.81, 12.34, 20.51], [-0.03, 0.03, 21.39], [-8.78, 12.29, 24.4], [-10.31, 10.34, 25.07], [-8.31, 12.02, 25.82], [-0.0, 3.52, 6.59], [1.76, 5.29, 7.39], [-0.0, 3.53, 8.1], [1.76, 5.3, 9.94], [-0.0, 3.53, 10.69], [1.77, 5.3, 11.43], [0.0, 3.53, 13.25], [-1.77, 1.77, 14.0], [0.0, 3.53, 14.75], [-1.77, 1.77, 16.57], [0.0, 3.53, 17.32], [-1.77, 1.77, 18.07], [0.0, 3.53, 19.89], [-1.78, 1.77, 20.76], [0.03, 3.5, 21.38], [-2.1, 2.09, 23.26], [0.09, 3.44, 23.81], [-1.53, 1.52, 24.52], [-4.41, 10.94, 44.39], [-5.64, 9.71, 44.61], [-5.0, 8.23, 43.79], [-6.34, 6.89, 43.71], [-3.27, 9.96, 41.88], [-4.6, 8.63, 41.93], [-3.96, 7.15, 41.01], [-5.3, 5.81, 40.99], [-4.32, 11.03, 39.21], [-5.66, 9.69, 39.22], [-5.03, 8.21, 38.29], [-6.36, 6.87, 38.28], [-3.26, 9.97, 36.5], [-4.6, 8.63, 36.51], [-3.97, 7.15, 35.58], [-5.3, 5.81, 35.56], [-4.32, 11.03, 33.78], [-5.66, 9.69, 33.8], [-5.03, 8.21, 32.86], [-6.36, 6.87, 32.85], [-3.25, 9.97, 31.05], [-4.58, 8.62, 31.06], [-3.97, 7.14, 30.1], [-5.31, 5.8, 30.09], [-4.3, 11.05, 28.3], [-5.64, 9.71, 28.39], [-5.12, 8.2, 27.45], [-6.36, 6.88, 27.43], [-6.53, 13.06, 44.39], [-7.76, 11.83, 44.61], [-7.12, 10.34, 43.79], [-8.46, 9.01, 43.71], [-5.39, 12.08, 41.88], [-6.72, 10.75, 41.93], [-6.08, 9.27, 41.01], [-7.42, 7.93, 40.99], [-6.44, 13.15, 39.21], [-7.78, 11.81, 39.22], [-7.15, 10.33, 38.29], [-8.48, 8.99, 38.28], [-5.38, 12.09, 36.5], [-6.72, 10.75, 36.51], [-6.09, 9.27, 35.58], [-7.42, 7.93, 35.56], [-6.44, 13.15, 33.78], [-7.78, 11.81, 33.8], [-7.15, 10.33, 32.86], [-8.48, 8.99, 32.85], [-5.37, 12.09, 31.07], [-6.71, 10.75, 31.09], [-6.08, 9.25, 30.18], [-7.42, 7.93, 30.13], [-6.42, 13.17, 28.34], [-7.76, 11.83, 28.41], [-7.23, 10.25, 27.7], [-8.48, 9.01, 27.44], [1.95, 4.58, 44.39], [0.72, 3.35, 44.61], [1.35, 1.87, 43.79], [0.02, 0.53, 43.71], [3.09, 3.6, 41.88], [1.76, 2.28, 41.93], [-8.2, 11.39, 41.01], [-9.54, 10.05, 40.99], [2.04, 4.67, 39.21], [0.7, 3.34, 39.22], [1.33, 1.85, 38.29], [-0.01, 0.51, 38.28], [3.1, 3.61, 36.5], [1.76, 2.28, 36.51], [-8.21, 11.38, 35.58], [-9.54, 10.05, 35.56], [2.04, 4.67, 33.78], [0.7, 3.34, 33.8], [1.33, 1.85, 32.86], [-0.01, 0.51, 32.85], [3.1, 3.63, 31.06], [1.75, 2.29, 31.07], [-8.22, 11.39, 30.19], [-9.54, 10.05, 30.15], [2.05, 4.7, 28.25], [0.7, 3.35, 28.23], [1.33, 1.76, 27.48], [0.01, 0.52, 27.44], [-0.17, 6.7, 44.39], [-1.4, 5.47, 44.61], [-0.77, 3.99, 43.79], [-2.1, 2.65, 43.71], [0.97, 5.72, 41.88], [-0.36, 4.4, 41.93], [0.28, 2.92, 41.01], [-1.06, 1.58, 40.99], [-0.08, 6.79, 39.21], [-1.42, 5.46, 39.22], [-0.79, 3.97, 38.29], [-2.13, 2.63, 38.28], [0.98, 5.73, 36.5], [-0.36, 4.4, 36.51], [0.27, 2.91, 35.58], [-1.07, 1.57, 35.56], [-0.08, 6.79, 33.78], [-1.42, 5.46, 33.8], [-0.79, 3.97, 32.86], [-2.13, 2.63, 32.85], [0.99, 5.73, 31.07], [-0.34, 4.38, 31.08], [0.27, 2.9, 30.11], [-1.07, 1.57, 30.1], [-0.07, 6.82, 28.41], [-1.39, 5.49, 28.51], [-0.91, 3.98, 27.58], [-2.14, 2.68, 27.46], [-2.29, 8.82, 44.39], [-3.52, 7.59, 44.61], [-2.88, 6.11, 43.79], [-4.22, 4.77, 43.71], [-1.15, 7.84, 41.88], [-2.48, 6.51, 41.93], [-1.84, 5.03, 41.01], [-3.18, 3.69, 40.99], [-2.2, 8.91, 39.21], [-3.54, 7.58, 39.22], [-2.91, 6.09, 38.29], [-4.24, 4.75, 38.28], [-1.14, 7.85, 36.5], [-2.48, 6.52, 36.51], [-1.85, 5.03, 35.58], [-3.19, 3.69, 35.56], [-2.2, 8.91, 33.78], [-3.54, 7.58, 33.8], [-2.91, 6.09, 32.86], [-4.24, 4.75, 32.85], [-1.15, 7.87, 31.07], [-2.5, 6.54, 31.08], [-1.86, 5.02, 30.24], [-3.18, 3.7, 30.19], [-2.17, 8.92, 28.24], [-3.53, 7.57, 28.22], [-2.9, 5.96, 27.56], [-4.19, 4.72, 27.42]], "largest_force_eV_per_A": 0.042}, "notes_on_the_results": {"warnings": ["The joined cell has rearranged, moving an atom of O in SrO₂ by 1.4 Å, and another search could end elsewhere."]}, "run_times": ["structure search with the learned potential PET-MAD and D3 (248 atoms): 530 s on 16 vCPUs (AMD EPYC).", "r²SCAN+rVV10 potentials and edges of a bulk crystal in our DFT code, 2 runs (3 to 4 atoms): 4 to 7 s each on 16 vCPUs (AMD EPYC, Intel Xeon).", "HSE06 band edges of a bulk crystal in our DFT code, 2 runs (3 to 4 atoms): 8 s each on 16 vCPUs (Intel Xeon).", "r²SCAN+rVV10 relaxation of a slab in our DFT code, 3 runs (108 to 248 atoms): 65 to 1,070 s each on 16 vCPUs (AMD EPYC, Intel Xeon).", "r²SCAN+rVV10 single point of a slab in our DFT code, 3 runs (108 to 248 atoms): 32 to 287 s each on 16 vCPUs (AMD EPYC, Intel Xeon)."]}